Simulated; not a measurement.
{"reaction": "ZrCl4 + SiHCl → Zr(SiHCl2)Cl3", "what": "Insertion in the gas: SiHCl inserts into the Zr–Cl bond.", "about": "One reaction of two uncharged molecules in the gas. The first is a precursor for atomic layer or chemical vapour deposition, a fragment of one or the product of its earlier exchanges, and the other a co-reactant, etchant, by-product or radical that it may meet. Such reactions run where doses overlap, and are only analogues of those on a surface. The reaction was listed by rule, so the same pair may react faster in another way, and its molecules may never have been made. Each is taken as a monomer, though some, such as BH3 and many of Al's, dimerise. Formulas show which atoms are joined, and no multiple bonds.", "method": {"program": "PySCF 2.15.1, in Gaussian basis sets with density fitting. Elements beyond Kr have scalar-relativistic core potentials, and lighter ones no relativity.", "search": "The learned potential OrbMol-v2 searched each molecule's shapes, conformers and spins. It sought the path from random guesses with the bonds half made, and by drawing the free molecules together, and followed each saddle down on both sides. Isomers of one complex are taken to interconvert freely.", "structures": "The lowest few forms of each molecule and the lowest path's saddles were relaxed in ωB97X-D3(BJ), in def2-TZVP with def2-SVP on C and H. So were that path's intermediates, and the reactants' complex and the deepest one where the potential binds them by over 34 kJ/mol, in one whole spin. That functional also gave the harmonic vibrations (by finite differences), the dipoles, the Mayer bond orders and the Hirshfeld charges, whose free atoms are spherical, spin-restricted Hartree–Fock ones.", "energies": "Single points on those structures in def2-TZVPD, with no counterpoise correction. ωB97M-V is the main method, and each molecule has the spin that is lowest in it. Open shells are unrestricted, and so is a singlet saddle, pair's complex or molecule with a partly filled d shell, where ωB97X-D3(BJ) finds that lower. Those states were tested for stability only in that functional, from which the others start. The d⁰ molecules of Cr, Ru and Os were tested too, unless a doubt says otherwise, but are taken as open shells only where all four functionals prefer that by 8 kJ/mol or more, since exact exchange favours it. Other singlet molecules are restricted and untested. r²SCAN has no exact exchange, and usually puts barriers too low. Spin–orbit coupling is left out, but for the levels of free O, OH and halogen atoms, which are from separate first-order PBE0 runs in our DFT code.", "CCSD(T)": "On restricted Hartree–Fock orbitals with a frozen core, in def2-TZVPP, plus MP2's change on going to def2-QZVPP. It isn't extrapolated to a complete basis. Transition metals' outer s and p shells, and the d shells of Ga to Br and In to I, are correlated in these valence bases with no counterpoise correction, which overbinds their saddles and complexes (by up to 26 kJ/mol, or 39%, in a few tests in MP2).", "thermal_terms": "Ideal gases at 1 bar, of rigid rotors with unscaled harmonic vibrations, each in one conformer. The entropy of modes under about 100 cm⁻¹ is damped by Grimme's formula. All the methods share these terms.", "rates": "Transition-state theory from the free reactants over each saddle, with Eckart's tunnelling. That is in series with their meeting, as hard spheres 5 Å across, and with the products' parting, by detailed balance with such a meeting (or for a single product, with its falling apart at kT/h). They're forward rates, in the limit of high pressure, with any complex in a steady state. An error of 10 kJ/mol changes one eightfold at 300 °C. The shared entropies' error can be tenfold too, and isn't in the spread."}, "known_errors": ["Against measurements on small molecules, ωB97M-V missed three of our five marks. Its reaction enthalpies are off by 7 kJ/mol on average (8%) in 27 cases with no transition metal, which passed, and by 20 (24%) in 14 with one, which missed. Its 16 rates of abstraction are off threefold on average, which passed. Its 12 other rates are off twentyfold, and their changes between like cases by 106%, which missed. The worst are its only two of transition metals: Ti(NMe2)4 with NH3 is ten million times too slow, for no known reason, and Fe(CO)4 with H2, which changes spin, 20,000 times too fast. Its 20 activation energies are off by 7 kJ/mol (42%), which missed. In that order CCSD(T), which lacks that Ti case, is off by 6%, 16%, elevenfold, eightfold and 21%. Four more cases have no calculated rate. Nearly all the rates are of silanes and germanes, and none is of Mo, W, Ru, Rh or Ir, nor of an exchange between centres, a silylation, an addition to an oxo or a transfer of O.", "In 47 random cases with a rate, most of them small, a separate search from other random starts gave one over ten times higher in 1 (2%), by 300,000 times, and over ten times lower in 2.", "DFT refines only the potential's lowest saddle for a stage, unless that fails. "], "molecules": {"ZrCl4": {"spin": "singlet", "reacting_bonds": ["Zr–Cl 2.31 Å, order 1.12"], "charges_e": ["Zr +0.63"], "dipole_D": 0.01, "symmetry_number": 12}, "SiHCl": {"spin": "singlet", "dipole_D": 1.05, "symmetry_number": 1}, "Zr(SiHCl2)Cl3": {"spin": "singlet", "reacting_bonds": ["Zr–Si 2.64 Å, order 0.79", "Si–Cl 2.18 Å, order 0.86"], "charges_e": ["Zr +0.49", "Si +0.21"], "dipole_D": 2.03, "symmetry_number": 1}}, "the_parted_bond_in_the_product": "Zr–Cl 2.66 Å, order 0.43", "reaction_enthalpy_at_298_K_kJ_mol": {"ωB97M-V": -86.6, "PW6B95-D3(BJ)": -98.3, "PBE0-D3(BJ)": -108.0, "r²SCAN-D4": -105.8, "CCSD(T)": -88.1, "range": "21.4 kJ/mol, 22% of their mean size", "signs": "agree"}, "of_which_zero_point_kJ_mol": 9.4, "reaction_entropy_at_298_K_J_mol_K": -150.1, "ωB97M-V_reaction_free_energy_at_1_bar_kJ_mol": {"100 °C": -29.9, "200 °C": -14.0, "300 °C": 1.8, "400 °C": 17.5}, "paths": [{"whole_spin": "singlet", "tries": 64, "path": "The lowest found. A lower one may exist.", "stages": [{"no_barrier": "On the potential the free reactants can fall together into the product with no barrier. ωB97X-D3(BJ) single points at 24 places on that approach, from +1 to -135 kJ/mol over those molecules in their lowest spins, show none over 4 kJ/mol, though one between two of them wouldn't show, and that functional and basis tend to bind more than ωB97M-V does."}], "lowest_complexes_found": [{"what": "an intermediate with both the old and the new bonds, off the path that was found", "enthalpy_over_the_free_reactants_at_298_K_kJ_mol": {"ωB97M-V": -102.2, "PW6B95-D3(BJ)": -112.4, "PBE0-D3(BJ)": -109.3, "r²SCAN-D4": -105.6, "range": "10.2 kJ/mol, 9% of their mean size", "signs": "agree"}, "entropy_at_298_K_J_mol_K": -166.4, "parting": ["Zr–Cl 2.63 Å, order 0.45"], "forming": ["Zr–Si 2.98 Å, order 0.24", "Si–Cl 2.22 Å, order 0.83"], "other_bonds_between_the_two": ["Zr–H 2.12 Å, order 0.26", "Zr–Cl 2.63 Å, order 0.45"], "charge_on_the_first_reactants_atoms_e": -0.09}]}], "rates": {"no_saddle": "The methods enter only by the reaction's free energy, so their agreement says nothing of the rate's error.", "°C": [100, 200, 300, 400], "log10_rate_constant_cm3_per_molecule_and_s": {"hard spheres": [-9.5, -9.5, -9.4, -9.4]}, "ωB97M-V_log10_chance_per_collision": [0.0, 0.0, 0.0, 0.0], "ωB97M-V_limited_at_300_°C_by": "the reactants' meeting, so this is only a ceiling, and the need to line up can make the real rate far lower"}, "doubts": ["A single product has to lose its energy in collisions, so at a reactor's low pressure the rate can be far lower, or the product may fall apart in another way."], "notes_on_the_results": {"doubts": ["In the product the parted bond is only 0.35 Å longer than it was, so some of it remains, as a bridge or as in a σ complex."]}, "run_times": ["search over shapes, conformers and spins, with the learned potential OrbMol-v2, 3 runs (3 to 8 atoms): 13 to 29 s each on 4 vCPUs (AMD EPYC, Intel Xeon).", "ωB97X-D3(BJ) relaxations and vibrations, and single points in four functionals, in PySCF, 2 runs (5 to 8 atoms): 164 to 610 s each on 8 vCPUs (AMD EPYC).", "ωB97X-D3(BJ) relaxations and vibrations, and single points in four functionals, in PySCF (3 atoms): 33 s on 4 vCPUs (AMD EPYC).", "search for a reaction's path, with the learned potential OrbMol-v2 (8 atoms): 105 s on 16 vCPUs (Intel Xeon).", "ωB97X-D3(BJ) single points along a path, in PySCF (8 atoms): 363 s on 8 vCPUs (AMD EPYC).", "ωB97X-D3(BJ) relaxation of a complex, its vibrations, and single points in four functionals, in PySCF (8 atoms): 1,381 s on 8 vCPUs (AMD EPYC).", "CCSD(T) in a triple-zeta basis, and MP2 in that and a quadruple-zeta one, in PySCF (5 atoms): 273 s on 8 vCPUs (AMD EPYC).", "CCSD(T) in a triple-zeta basis, and MP2 in that and a quadruple-zeta one, in PySCF (3 atoms): 40 s on 4 vCPUs (AMD EPYC).", "CCSD(T) in a triple-zeta basis, and MP2 in that and a quadruple-zeta one, in PySCF (8 atoms): 1,813 s on 16 vCPUs (AMD EPYC)."]}